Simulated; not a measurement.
{"property": "segregation of a dopant, solute or vacancy to a planar fault", "host": "GaAs", "host_structure": "zinc-blende", "fault": "antiphase boundary on (1 1 0)", "guest": "Se on a site of As, at a charge of +1", "series": ["Guests on sites of As at the antiphase boundary on (1 1 0) in zinc-blende GaAs"], "definition": "A segregation energy is that of the cell with the guest at a site, less that with it at the reference, 9.1 Å from the fault's middle. A negative one means that the fault binds the guest. The two elements change places across the boundary, so that as built like atoms bond, as many of each. As the clean fault relaxed, its two sides moved 0.3 Å sideways from the ideal structure's. The cell has a uniform background of opposite charge, and no free carriers. The record is for this charge alone, which needn't be the stable one.", "method": "r²SCAN in VASP 6.6.1, with plane waves and PAW, in a fixed periodic cell of 216 sites, in which the faults lie 18 Å apart and the guest 11.3 Å from its images. The learned potential PET-MAD, which knows no charge, relaxed 20 starts, with the guest or its neighbours pushed off each site. r²SCAN relaxed every atom, from each ideal site, shaken and without symmetry. It took the PAW files As, Ga and Se, and our own optimiser moved the atoms. Any Bader charges are critic2's, on VASP's grid, and any moments are within the PAW spheres. The plane waves had a cutoff of 350 eV, with Gaussian smearing of 0.01 eV, and energies are taken to zero width. The k-mesh was 2×2×1, shifted off Γ. Each final structure was run with and without spin, unless it had closed shells and a gap of over 0.4 eV, and the lower state kept. HSE06 and PBEsol repeated the main sites as single points on r²SCAN's structures, at 350 and 350 eV. The structures were scaled by 1.002 for PBEsol, which brings the pure host to that functional's own volume. HSE06 began from r²SCAN's spin, at the one k-point (¼, ¼, ¼) and with a coarser grid for the orbitals, and its energies add r²SCAN's change from those to its own mesh and grid. There is no spin–orbit coupling, and no vibration or temperature. Neighbours are listed out to 3.00 Å, or to 1.22 times the nearest one's distance if that is more. The clean fault's and the perfect crystal's values are from smaller cells, with their own meshes and cutoffs. VASP's warning BRMIX is harmless where it comes from starting a charged cell with neutral atoms' densities.", "known_errors": "No segregation energy has been checked against a measurement. Wider or longer cells moved ten guests' energies by 0.003 eV (3%) on average, and at most by 0.019. A search with about three times the starts, and harder shakes, changed one of 32 cases drawn at random by over 0.01 eV: an interstitial H, by 0.08. None of those guests had a lone pair. Any checks and tests that are quoted were made in another program, our DFT code, on like cells. On 33 cases in semiconductors, the two programs' segregation energies differed on average by 0.005 eV (2%) in r²SCAN and 0.004 (2%) in HSE06, and at most by 0.04 of 1.5 eV.", "segregation_energy_on_the_site_nearest_the_fault's_middle_eV": {"r2SCAN": 0.387, "HSE06": 0.389, "PBEsol": 0.35}, "agreement": "The methods agree on the sign. They span 0.039, or 10% of their mean size.", "lowest_site_near_the_fault": {"height_ang": -3.04, "segregation_energy_eV": {"r2SCAN": -0.042, "HSE06": -0.043, "PBEsol": -0.042}}, "sites": [{"height_ang": -1.05, "segregation_energy_eV": {"r2SCAN": 0.387, "HSE06": 0.389, "PBEsol": 0.35}, "r2SCAN": {"without_the_guest": {"neighbours_ang": "1 As at 2.452, 2 Ga at 2.480, 1 Ga at 2.487"}, "neighbours_ang": "1 As at 2.491, 2 Ga at 2.602, 1 Ga at 2.616", "move_off_the_site_ang": 0.03, "bader_charge_e": -0.6, "gap_on_a_mesh_that_misses_the_band_edges_eV": 0.82}}, {"height_ang": -3.04, "segregation_energy_eV": {"r2SCAN": -0.042, "HSE06": -0.043, "PBEsol": -0.042}, "r2SCAN": {"without_the_guest": {"neighbours_ang": "1 Ga at 2.446, 2 Ga at 2.452, 1 Ga at 2.460"}, "neighbours_ang": "1 Ga at 2.548, 2 Ga at 2.559, 1 Ga at 2.570", "move_off_the_site_ang": 0.01, "bader_charge_e": -0.7, "gap_on_a_mesh_that_misses_the_band_edges_eV": 1.16}}, {"height_ang": -5.02, "segregation_energy_eV": {"r2SCAN": 0.006}, "r2SCAN": {"without_the_guest": {"neighbours_ang": "2 Ga at 2.456, 2 Ga at 2.465"}, "neighbours_ang": "2 Ga at 2.563, 1 Ga at 2.574, 1 Ga at 2.579", "move_off_the_site_ang": 0.0, "bader_charge_e": -0.7, "gap_on_a_mesh_that_misses_the_band_edges_eV": 1.16}}, {"height_ang": -7.05, "segregation_energy_eV": {"r2SCAN": -0.011}, "r2SCAN": {"without_the_guest": {"neighbours_ang": "4 Ga at 2.453"}, "neighbours_ang": "3 Ga at 2.562, 1 Ga at 2.566", "move_off_the_site_ang": 0.0, "bader_charge_e": -0.7, "gap_on_a_mesh_that_misses_the_band_edges_eV": 1.25}}, {"height_ang": 9.05, "role": "the reference", "stands_at_eV": 0.0, "r2SCAN": {"without_the_guest": {"neighbours_ang": "2 Ga at 2.456, 2 Ga at 2.461"}, "neighbours_ang": "2 Ga at 2.566, 2 Ga at 2.573", "move_off_the_site_ang": 0.0, "bader_charge_e": -0.7, "gap_on_a_mesh_that_misses_the_band_edges_eV": 1.26}}], "clean_fault_r2SCAN": {"energy_mJ_per_m2": 497, "expansion_along_the_normal_ang": 0.044, "volume_for_each_site_ang3": 22.86}, "perfect_crystal_r2SCAN": {"space_group": "F-43m (216)", "unstrained_cell_to_which_the_indices_refer": {"a_ang": 5.672, "b_ang": 5.672, "c_ang": 5.672, "alpha": 90.0, "beta": 90.0, "gamma": 90.0}, "bulk_modulus_at_fixed_shape_and_sites_GPa": 74, "unstrained_gap_on_its_own_denser_mesh_eV": 0.98}, "structures_r2SCAN": {"about": "The atoms are those nearest the guest, in Å from it, with z along the fault's normal.", "cell_ang": [[0.0, 11.344, 0.0], [-12.032, 0.0, 0.0], [0.0, 0.0, 36.183]], "at_a_height_of_-1.05_ang": ["Se 0.000 0.000 0.000", "As 0.001 1.262 2.148", "Ga -2.088 -1.547 0.095", "Ga 2.090 -1.549 0.095", "Ga 0.000 1.556 -2.103", "Ga -2.033 2.700 1.983", "Ga 2.034 2.702 1.983", "As -2.000 -2.766 -2.024", "As 2.000 -2.767 -2.024", "As 0.000 0.035 -4.009", "As -4.018 -0.012 -0.020", "As 4.019 -0.012 -0.020", "As -2.021 2.911 -2.009", "As 2.020 2.910 -2.009", "Ga 0.000 -0.320 4.095", "Ga -1.995 -2.998 2.025", "Ga 1.994 -2.998 2.026"], "at_the_reference": ["Se 0.000 0.000 0.000", "Ga 2.093 1.483 0.001", "Ga -2.094 1.483 0.000", "Ga 0.000 -1.477 -2.106", "Ga 0.000 -1.478 2.108", "As -2.020 -2.838 -1.996", "As 2.020 -2.839 -1.996", "As -2.020 -2.839 1.997", "As -2.000 2.838 2.018", "As 2.020 -2.839 1.998", "As 1.999 2.840 -2.016", "As -2.000 2.840 -2.017", "As 2.000 2.839 2.018", "As 4.020 -0.015 0.001", "As -4.020 -0.016 0.001", "As 0.000 0.015 -4.039", "As 0.000 0.012 4.041"]}, "run_times": ["r²SCAN relaxation of the perfect crystal, in VASP (2 atoms): 119 s on 16 vCPUs (AMD EPYC).", "a search of a boundary's structures on the learned potential PET-MAD (36 atoms): 44 s on 16 vCPUs (AMD EPYC).", "r²SCAN relaxation of a fault, with single points of it and of the perfect crystal, in VASP (36 atoms): 2,932 s on 32 vCPUs (AMD EPYC).", "a search of a guest's sites and forms on the learned potential PET-MAD (216 atoms): 82 s on 16 vCPUs (AMD EPYC).", "r²SCAN runs of the wide cell without a guest, in VASP, 2 runs (216 atoms): 477 to 3,442 s each on 32 vCPUs (AMD EPYC, Intel Xeon).", "r²SCAN relaxation and single point of a guest at one site, in VASP, 5 runs (216 atoms): 2,066 to 4,384 s each on 32 vCPUs (AMD EPYC).", "HSE06 single points on r²SCAN's structures, in VASP, 3 runs (216 atoms): 2,798 to 3,094 s each on 32 vCPUs (AMD EPYC).", "PBEsol search for the perfect crystal's volume, in VASP (2 atoms): 22 s on 16 vCPUs (Intel Xeon).", "PBEsol single points on r²SCAN's structures, in VASP, 3 runs (216 atoms): 226 to 331 s each on 32 vCPUs (AMD EPYC, Intel Xeon)."]}